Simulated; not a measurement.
{"material": "Pm-3m BaSnO₃(100) on P-3m1 La₂O₃(0001)", "family": "junctions of semiconductors and insulators", "design": {"substrate": "La2O3", "film": "BaSnO3", "fit": 1}, "method": "One abrupt interface between two stoichiometric slabs in vacuum, at 0 K, with the film strained to the substrate. Indices are on the axes of each space group's standard setting. Each crystal was relaxed beforehand in r²SCAN+rVV10 in VASP. The learned potential PET-MAD ranked its faces and endings, and with D3 chose the arrangement, and but for magnetic metals and some other magnets set the film's thinning and inner displacements and each slab's far face, which DFT holds as they are. r²SCAN+rVV10 in our DFT code (PAW, 480 eV, dipole correction) relaxed up to 6 Å on each side of the interface, and the same atoms of each slab alone, for up to three pairs of endings. The values are those of the pair with the highest work of separation less the cost of its two cuts, which is the potential's less what the bare slabs gain in DFT. Band edges are those of the unstrained bulk crystals in HSE06, plus any spin–orbit shift from r²SCAN in VASP, lined up by the atoms' potentials in each slab's middle, and followed to the interface along any field there.", "check_against_measurements": {"summary": "The valence offsets were compared with published measurements on 103 pairs, whatever face was measured, and the conduction offsets on 40, many of them derived from measured gaps. They were 0.91 and 0.93 eV off (root mean square). Half of the valence offsets were within 0.38 eV, but 19 missed by over 1 eV, and the worst by 3.9 eV. Sorted afterwards, those with a face that is said to be made neutral by a partly filled plane, or with a warning of a field, did no better than predicting no change, and those with a gap of over 6 eV were about 1.2 eV off. The work and the dipole are unchecked. About a fifth of the library was added after this comparison: most of its magnets, ordered alloys and semimetals, every crystal of over 24 atoms, and those with Pr, Nd or a noble gas.", "properties": {"valence offset": {"bar": "missed, with a mean error in a change of 0.92 eV, against a bar of 0.35 and 1.76 for predicting no change", "least_change_taken_as_resolved": "0.95 eV"}, "conduction offset": {"bar": "missed, with a mean error in a change of 0.70 eV, against a bar of 0.35 and 1.42 for predicting no change", "least_change_taken_as_resolved": "0.95 eV"}}}, "warnings": ["Nothing tests how far the two crystals would react in time, or whether this interface could be grown. Other faces, endings or oxygen contents can give very different values."], "caution": "Some of these results are doubtful; see the notes after them.", "substrate": {"formula": "La2O3", "space_group": "P-3m1", "lattice_lengths_A": [3.924, 3.924, 6.077], "face": "(0001)", "cells_in_the_ending": 1, "outer_planes_before_relaxing": "O, La at 0.7 Å, O at 2.1 Å", "on_the_relaxed_bare_face": "each element's outermost atom lies at a depth of 0.0 Å for O and 0.6 Å for La", "hse06_gap_eV": 5.27, "r2scan_rvv10_gap_without_spin_orbit_coupling_eV": 4.18, "spin_orbit_coupling_included": true, "bare_ionisation_energy_eV": 6.37, "bare_electron_affinity_eV": 1.09}, "film": {"formula": "BaSnO3", "space_group": "Pm-3m", "lattice_lengths_A": [4.123, 4.123, 4.123], "face": "(100)", "cells_in_the_ending": 1, "outer_planes_before_relaxing": "SnO₂, BaO at 2.1 Å", "on_the_relaxed_bare_face": "each element's outermost atom lies at a depth of 0.0 Å for O, 0.2 Å for Sn and 2.2 Å for Ba", "note": "The lattice lengths are the unstrained crystal's, and the bare levels the strained film's.", "hse06_gap_eV": 2.58, "r2scan_rvv10_gap_without_spin_orbit_coupling_eV": 1.63, "spin_orbit_coupling_included": true, "bare_ionisation_energy_eV": 6.95, "bare_electron_affinity_eV": 4.36}, "fit": "5 cells of BaSnO₃(100) on 6 of La₂O₃(0001), with [010] along [11-20], in 80.0 Å² and 215 atoms; the film is strained by −1.1% and −4.8% in the plane and +2.2% along its normal", "values": {"valence_offset_eV": -0.85, "conduction_offset_eV": -3.53, "work_of_separation_J_per_m2": 1.29, "shortest_distance_across_A": 1.99, "interface_dipole_eV": -0.27, "alignment": "staggered (type II), with the lower conduction edge in BaSnO₃ and the higher valence edge in La₂O₃"}, "standard_errors": {}, "definitions": {"valence_offset_eV": "The film's valence edge less the substrate's.", "conduction_offset_eV": "The film's conduction edge less the substrate's.", "work_of_separation_J_per_m2": "The energy to part the interface into two relaxed slabs, with the film still strained.", "shortest_distance_across_A": "The shortest distance between an atom of the substrate and one of the film.", "interface_dipole_eV": "How far joining raises the film's levels against the substrate's, from where a common vacuum level puts them."}, "search": ["the learned potential PET-MAD, with D3's dispersion, relaxed 32 placings of 2 pairs of endings, and has a work of separation of 1.60 J/m² for this one", "La₂O₃ ends, before relaxing and in one cell of its face, in O, La at 0.7 Å, O at 2.1 Å", "BaSnO₃ ends, before relaxing and in one cell of its face, in SnO₂, BaO at 2.1 Å"], "other_endings": ["in the same DFT with BaSnO₃ ending in BaO, SnO₂ at 2.1 Å, which ranks 0.73 J/m² behind: valence offset +0.25 eV, conduction offset −2.44 eV, dipole −1.34 eV and work of separation 0.55 J/m², with a bare ionisation energy of 4.77 eV for BaSnO₃ and O–La nearest across (its joined cell's furthest atom, of La, moved 0.72 Å; less sure, for a field in a slab)"], "bonding": "shortest distance across 1.99 Å (Sn–O, the film's atom first); contacts within 1.17 times their covalent radii and 0.7 Å of both atoms' shortest: Sn–O 5.0 per nm² at 1.99–2.10 Å, O–La 13.7 per nm² at 2.55–3.10 Å, Sn–La 1.2 per nm² at 3.55 Å", "structure": {"cell_A": [[3.924, 0.0, 0.0], [0.0, 20.39, 0.0], [0.0, 0.0, 51.2]], "symbols": "O La O La O O La O La O O La O La O O La O La O O La O La O O La O La O O La O La O O La O La O O La O La O O La O La O O La O La O O La O La O O La O La O O La O La O O La O La O O La O La O O La O La O O La O La O Ba O Sn O O Ba O Sn O O Ba O Sn O O Ba O Sn O O Ba O Sn O O Ba O Sn O O Ba O Sn O O Ba O Sn O O Ba O Sn O O Ba O Sn O O Ba O Sn O O Ba O Sn O O Ba O Sn O O Ba O Sn O O Ba O Sn O O Ba O Sn O O Ba O Sn O O Ba O Sn O O Ba O Sn O O Ba O Sn O O Ba O Sn O O Ba O Sn O O Ba O Sn O O Ba O Sn O O Ba O Sn O O", "substrate_atoms": 90, "positions_from_the_learned_potential_A": [[3.92, 2.26, 6.76], [1.96, 1.13, 7.39], [0.0, 0.01, 8.92], [3.92, 2.26, 10.41], [1.96, 1.13, 11.09], [-0.0, 2.27, 12.85], [1.96, 1.13, 13.51], [0.0, 0.0, 15.0], [-0.0, 2.27, 16.49], [1.96, 1.13, 17.15], [0.05, 2.29, 18.9], [2.01, 1.24, 19.6], [1.44, 0.5, 21.67], [1.57, 2.35, 23.03], [3.46, 0.8, 23.61], [1.96, 5.66, 6.76], [3.92, 4.53, 7.39], [1.96, 3.4, 8.92], [1.96, 5.66, 10.41], [0.0, 4.53, 11.09], [1.96, 5.66, 12.85], [3.92, 4.53, 13.51], [1.96, 3.4, 15.0], [1.96, 5.66, 16.49], [3.92, 4.53, 17.15], [2.02, 5.71, 18.94], [0.04, 4.51, 19.78], [1.91, 3.36, 20.98], [1.15, 6.17, 23.32], [3.59, 4.26, 23.43], [3.92, 9.06, 6.76], [1.96, 7.92, 7.39], [0.0, 6.8, 8.92], [3.92, 9.06, 10.41], [1.96, 7.93, 11.09], [-0.0, 9.06, 12.85], [1.96, 7.93, 13.51], [-0.0, 6.8, 15.0], [-0.0, 9.06, 16.49], [1.96, 7.93, 17.15], [0.0, 9.0, 19.0], [1.94, 7.85, 19.71], [0.43, 6.57, 21.23], [1.55, 10.01, 23.54], [3.57, 8.47, 23.48], [1.96, 12.46, 6.76], [3.92, 11.32, 7.39], [1.96, 10.2, 8.92], [1.96, 12.46, 10.41], [0.0, 11.33, 11.09], [1.96, 12.46, 12.85], [-0.0, 11.33, 13.51], [1.96, 10.2, 15.0], [1.96, 12.46, 16.49], [-0.0, 11.33, 17.15], [1.92, 12.4, 18.91], [3.88, 11.28, 19.63], [1.79, 10.56, 21.26], [1.81, 12.91, 22.36], [3.71, 11.92, 23.37], [3.92, 15.86, 6.76], [1.96, 14.72, 7.39], [0.0, 13.6, 8.92], [3.92, 15.86, 10.41], [1.96, 14.73, 11.09], [-0.0, 15.86, 12.85], [1.96, 14.73, 13.51], [-0.0, 13.59, 15.0], [-0.0, 15.86, 16.49], [1.96, 14.73, 17.15], [3.88, 15.9, 18.8], [1.93, 14.77, 19.47], [3.86, 13.74, 20.96], [3.92, 15.99, 22.29], [1.96, 14.98, 22.93], [1.96, 19.25, 6.76], [3.92, 18.12, 7.39], [1.96, 17.0, 8.92], [1.96, 19.26, 10.41], [0.0, 18.13, 11.09], [1.96, 19.26, 12.85], [3.92, 18.12, 13.51], [1.96, 16.99, 15.0], [1.96, 19.26, 16.49], [3.92, 18.12, 17.15], [1.96, 19.28, 18.96], [3.92, 18.1, 19.64], [1.84, 16.76, 20.74], [1.72, 19.24, 23.25], [3.7, 18.26, 22.36], [1.57, 14.56, 44.36], [3.52, 12.52, 44.44], [3.53, 12.52, 42.37], [1.56, 12.52, 42.34], [3.53, 14.56, 42.36], [1.56, 14.56, 40.23], [3.53, 12.52, 40.25], [3.53, 12.52, 38.15], [1.57, 12.52, 38.15], [3.53, 14.56, 38.15], [1.57, 14.56, 36.04], [3.53, 12.52, 36.04], [3.53, 12.52, 33.94], [1.57, 12.52, 33.94], [3.53, 14.56, 33.94], [1.57, 14.56, 31.83], [3.53, 12.52, 31.83], [3.54, 12.52, 29.72], [1.58, 12.52, 29.63], [3.54, 14.56, 29.67], [1.58, 14.53, 27.6], [3.56, 12.51, 27.52], [3.61, 12.51, 25.41], [1.65, 12.34, 25.14], [3.59, 14.59, 25.56], [1.57, 10.48, 44.36], [3.52, 8.44, 44.44], [3.53, 8.44, 42.37], [1.56, 8.44, 42.34], [3.53, 10.48, 42.36], [1.56, 10.48, 40.23], [3.53, 8.44, 40.25], [3.53, 8.44, 38.15], [1.57, 8.44, 38.15], [3.53, 10.48, 38.15], [1.57, 10.48, 36.04], [3.53, 8.44, 36.04], [3.53, 8.44, 33.94], [1.57, 8.44, 33.94], [3.53, 10.48, 33.94], [1.57, 10.48, 31.83], [3.53, 8.44, 31.83], [3.53, 8.44, 29.76], [1.57, 8.47, 29.68], [3.54, 10.49, 29.68], [1.58, 10.47, 27.63], [3.53, 8.36, 27.62], [3.52, 8.35, 25.58], [1.56, 8.31, 25.42], [3.56, 10.39, 25.56], [1.57, 6.4, 44.36], [3.52, 4.36, 44.44], [3.53, 4.36, 42.37], [1.56, 4.36, 42.34], [3.53, 6.4, 42.36], [1.56, 6.4, 40.23], [3.53, 4.36, 40.25], [3.53, 4.36, 38.15], [1.57, 4.36, 38.15], [3.53, 6.4, 38.15], [1.57, 6.4, 36.04], [3.53, 4.36, 36.04], [3.53, 4.36, 33.94], [1.57, 4.36, 33.94], [3.53, 6.4, 33.94], [1.57, 6.4, 31.83], [3.53, 4.36, 31.83], [3.52, 4.37, 29.76], [1.56, 4.37, 29.71], [3.53, 6.41, 29.75], [1.56, 6.35, 27.68], [3.52, 4.48, 27.64], [3.5, 4.3, 25.53], [1.55, 4.46, 25.41], [3.52, 6.35, 25.26], [1.57, 2.32, 44.36], [3.52, 0.28, 44.44], [3.53, 0.28, 42.37], [1.56, 0.28, 42.34], [3.53, 2.32, 42.36], [1.56, 2.32, 40.23], [3.53, 0.29, 40.25], [3.53, 0.29, 38.15], [1.57, 0.29, 38.15], [3.53, 2.32, 38.15], [1.57, 2.32, 36.04], [3.53, 0.29, 36.04], [3.53, 0.29, 33.94], [1.57, 0.29, 33.94], [3.53, 2.32, 33.94], [1.57, 2.32, 31.83], [3.53, 0.29, 31.83], [3.52, 0.28, 29.76], [1.56, 0.28, 29.72], [3.52, 2.33, 29.73], [1.55, 2.34, 27.72], [3.52, 0.22, 27.67], [3.52, 0.39, 25.59], [1.55, 0.24, 25.53], [3.51, 2.37, 25.88], [1.57, 18.64, 44.36], [3.52, 16.6, 44.44], [3.53, 16.6, 42.37], [1.56, 16.6, 42.34], [3.53, 18.63, 42.36], [1.56, 18.63, 40.23], [3.53, 16.6, 40.25], [3.53, 16.6, 38.15], [1.57, 16.6, 38.15], [3.53, 18.64, 38.15], [1.57, 18.64, 36.04], [3.53, 16.6, 36.04], [3.53, 16.6, 33.94], [1.57, 16.6, 33.94], [3.53, 18.64, 33.94], [1.57, 18.64, 31.83], [3.53, 16.6, 31.83], [3.53, 16.6, 29.75], [1.56, 16.56, 29.63], [3.52, 18.62, 29.72], [1.55, 18.69, 27.62], [3.51, 16.64, 27.57], [3.49, 16.64, 25.56], [1.52, 16.84, 25.02], [3.49, 18.69, 25.38]], "relaxed_positions_A": [[3.92, 2.26, 6.76], [1.96, 1.13, 7.39], [0.0, 0.01, 8.92], [3.92, 2.26, 10.41], [1.96, 1.13, 11.09], [0.0, 2.27, 12.85], [1.96, 1.13, 13.51], [0.0, 0.0, 15.0], [0.0, 2.27, 16.49], [1.96, 1.13, 17.15], [-0.01, 2.28, 18.94], [1.95, 1.26, 19.58], [1.88, 0.63, 21.76], [1.93, 2.42, 23.1], [3.84, 0.64, 23.71], [1.96, 5.66, 6.76], [3.92, 4.53, 7.39], [1.96, 3.4, 8.92], [1.96, 5.66, 10.41], [0.0, 4.53, 11.09], [1.96, 5.66, 12.85], [3.92, 4.53, 13.51], [1.96, 3.4, 15.0], [1.96, 5.66, 16.49], [3.92, 4.53, 17.15], [1.97, 5.73, 18.97], [-0.01, 4.52, 19.77], [1.92, 3.51, 21.08], [1.18, 6.14, 23.16], [3.86, 4.13, 23.52], [3.92, 9.06, 6.76], [1.96, 7.92, 7.39], [0.0, 6.8, 8.92], [3.92, 9.06, 10.41], [1.96, 7.93, 11.09], [0.0, 9.06, 12.85], [1.96, 7.93, 13.51], [0.0, 6.8, 15.0], [0.0, 9.06, 16.49], [1.96, 7.93, 17.15], [0.0, 9.03, 19.07], [1.96, 7.86, 19.66], [0.15, 6.56, 21.28], [1.93, 10.01, 23.62], [3.91, 8.41, 23.58], [1.96, 12.46, 6.76], [3.92, 11.32, 7.39], [1.96, 10.2, 8.92], [1.96, 12.46, 10.41], [0.0, 11.33, 11.09], [1.96, 12.46, 12.85], [0.0, 11.33, 13.51], [1.96, 10.2, 15.0], [1.96, 12.46, 16.49], [0.0, 11.33, 17.15], [1.95, 12.4, 18.99], [3.91, 11.3, 19.73], [1.93, 10.62, 21.4], [1.92, 13.05, 22.58], [3.87, 11.92, 23.52], [3.92, 15.86, 6.76], [1.96, 14.72, 7.39], [0.0, 13.6, 8.92], [3.92, 15.86, 10.41], [1.96, 14.73, 11.09], [0.0, 15.86, 12.85], [1.96, 14.73, 13.51], [0.0, 13.59, 15.0], [0.0, 15.86, 16.49], [1.96, 14.73, 17.15], [3.91, 15.86, 18.85], [1.95, 14.75, 19.47], [3.9, 13.77, 21.15], [3.9, 16.09, 22.21], [1.94, 15.19, 23.13], [1.96, 19.25, 6.76], [3.92, 18.12, 7.39], [1.96, 17.0, 8.92], [1.96, 19.26, 10.41], [0.0, 18.13, 11.09], [1.96, 19.26, 12.85], [3.92, 18.12, 13.51], [1.96, 16.99, 15.0], [1.96, 19.26, 16.49], [3.92, 18.12, 17.15], [1.96, 19.32, 18.98], [3.92, 18.11, 19.6], [1.94, 16.76, 20.75], [1.91, 19.29, 23.17], [3.88, 18.38, 22.2], [1.87, 14.43, 44.47], [3.82, 12.39, 44.55], [3.83, 12.39, 42.47], [1.86, 12.39, 42.44], [3.83, 14.43, 42.47], [1.86, 14.43, 40.34], [3.83, 12.39, 40.36], [3.83, 12.39, 38.26], [1.86, 12.39, 38.26], [3.83, 14.43, 38.26], [1.86, 14.43, 36.15], [3.83, 12.39, 36.15], [3.83, 12.39, 34.04], [1.86, 12.39, 34.04], [3.83, 14.43, 34.04], [1.86, 14.43, 31.94], [3.83, 12.39, 31.94], [3.83, 12.39, 29.82], [1.87, 12.37, 29.79], [3.83, 14.42, 29.82], [1.87, 14.43, 27.71], [3.84, 12.38, 27.67], [3.85, 12.39, 25.56], [1.89, 12.24, 25.32], [3.84, 14.44, 25.7], [1.87, 10.35, 44.47], [3.82, 8.31, 44.55], [3.83, 8.31, 42.47], [1.86, 8.31, 42.44], [3.83, 10.35, 42.47], [1.86, 10.35, 40.34], [3.83, 8.31, 40.36], [3.83, 8.31, 38.26], [1.86, 8.31, 38.26], [3.83, 10.35, 38.26], [1.86, 10.35, 36.15], [3.83, 8.31, 36.15], [3.83, 8.31, 34.04], [1.86, 8.31, 34.04], [3.83, 10.35, 34.04], [1.86, 10.35, 31.94], [3.83, 8.31, 31.94], [3.83, 8.3, 29.84], [1.87, 8.33, 29.81], [3.83, 10.35, 29.81], [1.87, 10.34, 27.71], [3.83, 8.23, 27.73], [3.84, 8.24, 25.66], [1.88, 8.29, 25.6], [3.84, 10.29, 25.68], [1.87, 6.27, 44.47], [3.82, 4.23, 44.55], [3.83, 4.23, 42.47], [1.86, 4.23, 42.44], [3.83, 6.27, 42.47], [1.86, 6.27, 40.34], [3.83, 4.23, 40.36], [3.83, 4.23, 38.26], [1.86, 4.23, 38.26], [3.83, 6.27, 38.26], [1.86, 6.27, 36.15], [3.83, 4.23, 36.15], [3.83, 4.23, 34.04], [1.86, 4.23, 34.04], [3.83, 6.27, 34.04], [1.86, 6.27, 31.94], [3.83, 4.23, 31.94], [3.82, 4.24, 29.84], [1.86, 4.25, 29.84], [3.83, 6.28, 29.87], [1.86, 6.24, 27.73], [3.82, 4.35, 27.74], [3.81, 4.19, 25.62], [1.85, 4.27, 25.55], [3.86, 6.24, 25.38], [1.87, 2.19, 44.47], [3.82, 0.15, 44.55], [3.83, 0.15, 42.47], [1.86, 0.15, 42.44], [3.83, 2.19, 42.47], [1.86, 2.19, 40.34], [3.83, 0.15, 40.36], [3.83, 0.15, 38.26], [1.86, 0.15, 38.26], [3.83, 2.19, 38.26], [1.86, 2.19, 36.15], [3.83, 0.15, 36.15], [3.83, 0.15, 34.04], [1.86, 0.15, 34.04], [3.83, 2.19, 34.04], [1.86, 2.19, 31.94], [3.83, 0.15, 31.94], [3.83, 0.15, 29.84], [1.86, 0.17, 29.86], [3.82, 2.2, 29.83], [1.86, 2.2, 27.77], [3.83, 0.06, 27.75], [3.83, 0.23, 25.65], [1.87, 0.01, 25.7], [3.81, 2.23, 25.96], [1.87, 18.5, 44.47], [3.82, 16.46, 44.55], [3.83, 16.46, 42.47], [1.86, 16.46, 42.44], [3.83, 18.5, 42.47], [1.86, 18.5, 40.34], [3.83, 16.47, 40.36], [3.83, 16.47, 38.26], [1.86, 16.47, 38.26], [3.83, 18.51, 38.26], [1.86, 18.51, 36.15], [3.83, 16.47, 36.15], [3.83, 16.47, 34.04], [1.86, 16.47, 34.04], [3.83, 18.51, 34.04], [1.86, 18.51, 31.94], [3.83, 16.47, 31.94], [3.83, 16.47, 29.85], [1.86, 16.44, 29.85], [3.83, 18.5, 29.87], [1.86, 18.53, 27.72], [3.82, 16.52, 27.78], [3.82, 16.46, 25.75], [1.86, 16.52, 25.82], [3.83, 18.44, 25.26]], "largest_force_eV_per_A": 0.064}, "notes_on_the_results": {"warnings": ["The slab of BaSnO₃ carries a field, by which its levels are put 0.14 eV higher at the interface than in its middle. The values are less sure for that.", "In the slab of BaSnO₃, the elements' potentials have shifted from the bulk's by amounts that differ by 0.26 eV, and their mean places its edges.", "The joined cell has rearranged, moving an atom of La in La₂O₃ by 2.4 Å, and another search could end elsewhere."]}, "run_times": ["structure search with the learned potential PET-MAD and D3 (215 atoms): 619 s on 16 vCPUs (Intel Xeon).", "r²SCAN+rVV10 potentials and edges of a bulk crystal in our DFT code, 2 runs (5 atoms): 6 to 8 s each on 16 vCPUs (AMD EPYC).", "HSE06 band edges of a bulk crystal in our DFT code, 2 runs (5 atoms): 6 to 7 s each on 16 vCPUs (AMD EPYC).", "r²SCAN+rVV10 relaxation of a slab in our DFT code, 6 runs (90 to 215 atoms): 81 to 3,841 s each on 16 vCPUs (AMD EPYC).", "r²SCAN+rVV10 single point of a slab in our DFT code, 2 runs (215 atoms): 185 to 200 s each on 60 vCPUs (Intel Xeon).", "r²SCAN+rVV10 single point of a slab in our DFT code, 3 runs (90 to 125 atoms): 151 to 185 s each on 16 vCPUs (AMD EPYC)."]}